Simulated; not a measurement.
{"series": "Adsorption of the compounds MF3 on amorphous HfO₂ with 6.7 OH per nm²", "what_changes": "the central atom M", "about": "These values are gathered from the members' own records, and the series may have further members that aren't given here. A pair of members is compared in the methods that have both. The methods disagree on it if two put it in opposite orders, each by more than any stated margin, and it's otherwise too close to tell if one is within that margin. Signs are counted likewise. A percentage is null where the mean size is within the margin. Agreement between methods doesn't show that they're right.", "quantities": [{"quantity": "adsorption energy, in eV", "methods_and_checks": ["Plane-wave PAW DFT, with one adsorbate in a periodic slab's cell. A learned potential proposed the poses, r²SCAN+rVV10 relaxed the best, and the other functionals took its lowest structure, which they relaxed again on metals and left as it was elsewhere, so another form may be lower in them. Each value is for the lowest structure found in which the adsorbate stays whole, counted from the clean slab and the free adsorbate, and is negative for binding. A member that reacted in every start, or in effect in its lowest structure, is missing. Reactions weren't searched for and no barrier was calculated, so a member with no remark on a lower product may be only metastable too. Members can also differ in their cell, as each one's coverage shows, and unlike surfaces in their slab's thickness and in how fully they're ended."], "members": [{"member": "BF3", "note": "0.8 per nm²; B bonded to the surface's O at 1.43 Å, hydrogen-bonded, with 1 O–H bond of the slab opened, reaching below the outermost atoms; its class is unchecked against measurements", "r²SCAN+rVV10": -2.0, "rev-vdW-DF2": -1.72, "RPBE-D3": -1.38, "HSE06-D3": -1.94, "ωB97M-V": -1.93}, {"member": "NF3", "note": "0.8 per nm²; N bonded to the surface's Hf at 2.74 Å, reaching below the outermost atoms; its class is unchecked against measurements", "r²SCAN+rVV10": -0.5, "rev-vdW-DF2": -0.32, "RPBE-D3": -0.2, "HSE06-D3": -0.35, "ωB97M-V": -0.49}, {"member": "ClF3", "note": "0.8 per nm²; F bonded to the surface's Hf at 2.37 Å, hydrogen-bonded, reaching below the outermost atoms; the search also met a lower product of a reaction, at -3.24 eV in r²SCAN+rVV10; its class is unchecked against measurements", "r²SCAN+rVV10": -1.45, "rev-vdW-DF2": -1.37, "RPBE-D3": -1.12, "HSE06-D3": -1.09, "ωB97M-V": -0.91}], "agreement": {"margin": 0.05, "all methods": {"on_each_member's_sign": {"agree": 3, "disagree": 0}, "on_each_pair's_order": {"agree": 3, "disagree": 0}}, "rev-vdW-DF2 against r²SCAN+rVV10": {"on_each_member's_sign": {"agree": 3, "disagree": 0}, "on_each_pair's_order": {"agree": 3, "disagree": 0}, "mean_difference": 0.18, "mean_absolute_difference_as_percent_of_the_mean_size": 13.7, "mean_absolute_difference_in_changes_between_members_as_percent_of_their_mean_size": 13.3}, "RPBE-D3 against r²SCAN+rVV10": {"on_each_member's_sign": {"agree": 3, "disagree": 0}, "on_each_pair's_order": {"agree": 3, "disagree": 0}, "mean_difference": 0.417, "mean_absolute_difference_as_percent_of_the_mean_size": 31.6, "mean_absolute_difference_in_changes_between_members_as_percent_of_their_mean_size": 21.3}, "HSE06-D3 against r²SCAN+rVV10": {"on_each_member's_sign": {"agree": 3, "disagree": 0}, "on_each_pair's_order": {"agree": 3, "disagree": 0}, "mean_difference": 0.19, "mean_absolute_difference_as_percent_of_the_mean_size": 14.4, "mean_absolute_difference_in_changes_between_members_as_percent_of_their_mean_size": 20.0}, "ωB97M-V against r²SCAN+rVV10": {"on_each_member's_sign": {"agree": 3, "disagree": 0}, "on_each_pair's_order": {"agree": 3, "disagree": 0}, "mean_difference": 0.207, "mean_absolute_difference_as_percent_of_the_mean_size": 15.7, "mean_absolute_difference_in_changes_between_members_as_percent_of_their_mean_size": 35.3}}}]}